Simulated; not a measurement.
{"formula": "La2Cu3Ga", "space_group": "Pmm2", "property": "orbital make-up of the electronic states", "method": {"name": "r²SCAN, with Löwdin's projections of the states", "program": "our DFT code", "known_error": "In our tests on 61 crystals, our DFT code and VASP agreed within 0.05 eV on a centre and 1 point on a share nine times in ten, but another choice of orbitals often changes a share by 10 to 60% of itself, and typically moves a centre by 0.1 eV, or by 0.3 for an early metal's d and 0.7 for a metal's p."}, "notes": ["Our DFT code projects the states on free atoms' orbitals, made orthogonal by Löwdin's method, and our own script averages over energy, so counts and shares are approximate.", "A shell's centre is the mean energy of the middle 80% of its filled states, over all its element's atoms, and its marks are the means around their 10% and 90% points. Its count includes its share of the bonds, so a formally empty shell has one too.", "Energies are from the Fermi level, and states are counted down to −12 eV, or −17 for La 5d, Ga 4s and Ga 4p. A shell may have gaps between its marks, so its centre is a mean and needn't be a level. Weight in a distant band can pull a mark far out, and the centre too.", "Densities of states are of both spins, and are converged to about 5%, except beside narrow peaks and in dips. Those at the Fermi level are averaged over about 0.1 eV, so beside a steep edge they take in its tail.", "The rest of the states lies in shells that aren't named, such as most elements' outer s, or in no orbital, as between the atoms. Most metals' empty p shells aren't projected on, so their neighbours' counts and shares take in part of that weight.", "The d shell of La is wide enough to take in part of the neighbours' states, so its weight in the filled states and at the Fermi level can be too high.", "The f shell of La is empty in the free atom, so its count is mixed in from other states, and its weight in the filled states and at the Fermi level depends much on the projection."], "structure": {"cell": {"a": 3.853, "b": 4.362, "c": 7.624}, "sites": [["La", "1a", 0, 0, 0], ["La", "1b", 0, 0.5, 0.4861], ["Cu", "1c", 0.5, 0, 0.3297], ["Cu", "1c", 0.5, 0, 0.6615], ["Cu", "1d", 0.5, 0.5, 0.1562], ["Ga", "1d", 0.5, 0.5, 0.8204]], "relaxed_in": "r²SCAN", "starting_structure": "a guess, made by putting other elements into a known structure and scaling its cell"}, "values": {"filled_shells": {"La 5d": {"electrons_per_atom": 2.3, "centre_eV": -2.22, "lower_mark_eV": -5.2, "upper_mark_eV": -0.3}, "La 4f": {"electrons_per_atom": 0.2, "centre_eV": -1.62, "lower_mark_eV": -3.8, "upper_mark_eV": -0.2}, "Cu 3d": {"electrons_per_atom": 9.7, "centre_eV": -3.18, "lower_mark_eV": -3.8, "upper_mark_eV": -2.5}, "Ga 4s": {"electrons_per_atom": 1.2, "centre_eV": -6.3, "lower_mark_eV": -7.3, "upper_mark_eV": -2.4}, "Ga 4p": {"electrons_per_atom": 2.3, "centre_eV": -1.91, "lower_mark_eV": -4.2, "upper_mark_eV": -0.3}}, "states_at_the_fermi_level_per_eV_per_atom": 0.58, "mean_states_per_eV_per_atom_in_ranges_from_the_fermi_level": {"−1.5 to 0 eV": 0.52, "−0.3 to 0 eV": 0.62, "0 to 0.3 eV": 0.78, "0 to 1.5 eV": 0.8}, "shares_at_the_fermi_level_percent": {"La 5d": 48, "Ga 4p": 19, "Cu 3d": 6, "La 4f": 6, "Ga 4s": 1, "the rest": 21}, "states_at_the_fermi_level_per_eV_per_atom_of_its_element": {"La 5d": 0.83, "La 4f": 0.1, "Cu 3d": 0.07, "Ga 4s": 0.035, "Ga 4p": 0.66}}, "ground_state": {"method": "r²SCAN", "program": "our DFT code", "energy_above_hull_meV_per_atom": 24, "magnetic_order": "none"}, "notes_on_the_results": {"notes": ["Within 1.5 eV of the Fermi level the density of states, per eV and atom and averaged over about 0.1 eV, is highest (0.99) at +0.60 eV. It stays above half of that from −1.08 to +1.28 eV. Within 1.5 eV of the Fermi level it is lowest (0.30) at −1.40 eV."]}, "run_times": {"this_property": ["Our DFT code, r²SCAN single point with density of states (6 atoms, 360 k-points, 2,295-point k-mesh for the density of states): 43 s on 16 vCPUs (Intel Xeon)."]}}